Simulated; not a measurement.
{"formula": "Ag2UO2(PO4)2", "space_group": "C2/m", "property": "altermagnetism and spin splitting", "method": {"name": "r²SCAN", "program": "dft", "known_error": "Its classing of a given order agreed with a second analysis for all 137 antiferromagnets in our tests, so it is as sure as the calculated order and structure."}, "notes": ["The values leave out spin–orbit coupling.", "The remaining notes are on the crystal's structure and ground state.", "r²SCAN can choose the wrong magnetic order, or give one to a crystal that really has none."], "caution": "The crystal's structure or ground state is in some doubt; see the notes after the results.", "values": {"is_altermagnet": false, "largest_spin_moment_within_a_sphere_μB": 0.46, "best_other_order_less_best_altermagnet_meV_per_magnetic_atom": -23}, "structure": {"cell": {"a": 14.067, "b": 6.13, "c": 5.293, "beta": 105.11}, "sites": [["Ag", "4e", 0.25, 0.25, 0], ["U", "2c", 0, 0, 0.5], ["P", "4i", 0.3567, 0, 0.5736], ["O", "4i", 0.0849, 0, 0.8186], ["O", "4i", 0.2877, 0, 0.2895], ["O", "4i", 0.2891, 0, 0.7652], ["O", "8j", 0.0838, 0.2901, 0.3833]], "relaxed_in": "r²SCAN", "starting_structure": "a guess, made by putting other elements into another crystal's structure, and relaxing or resizing it with learned potentials"}, "ground_state": {"method": "r²SCAN", "program": "dft", "energy_above_hull_meV_per_atom": 0, "magnetic_order": "antiferromagnetic"}, "notes_on_the_results": {"notes": ["In the calculated order, spins are opposed in all of the Ag–Ag pairs at 3.06 Å. The real crystal's pattern can be another.", "It isn't an altermagnet, since a translation takes one spin's atoms to the other's, which makes the two spins' bands the same at every k-point. Of the orders that were searched, the best altermagnet lies 23 meV per Ag higher. That compares the best order of each sort on the structure and k-points of the search's rougher runs, and so leaves out what each gains by relaxing.", "The remaining notes are on the crystal's structure and ground state.", "Without a U, the gap in r²SCAN of a compound with moments on an open d shell can be several times too narrow."]}}